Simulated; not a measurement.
{"material": "amorphous La₅₁Al₃₇Si₁₂ oxide", "family": "silicate, aluminate and oxynitride glasses", "design": {"Al": 37, "Mg": 0, "Sr": 0, "La": 51, "Y": 0, "Sc": 0, "Ta": 0, "Ti": 0, "nitrogen": 0}, "nominal_atomic_percent": {"La": 19.92, "Al": 14.45, "Si": 4.69, "O": 60.94}, "method": "One small cell of this glass, which a learned potential quenched from the melt. r²SCAN in the DFT code relaxed the atoms without spin, in a cell whose volume the potential had set, and HSE06 was run on the result. A gap lies between a cell's highest filled and lowest empty levels at Γ, so tail and defect states count. The formation energy is from the elements' crystals and O₂ and N₂ molecules, with no correction. The quench is many orders of magnitude faster than any real melt's, and the glass has no hydrogen or pores, so a deposited film may be denser or lighter. This composition may crystallise or unmix when it is really melted.", "check_against_measurements": "None of these values has been checked against measurements.", "atoms_in_the_cell": {"Al": 12, "La": 16, "O": 48, "Si": 3}, "shows_crystalline_order": false, "formation_energy_ev_per_atom": -3.422, "r2scan_gap_ev": 4.256, "hse06_gap_ev": 5.271, "relaxation": {"converged": true, "steps": 12, "energy_change_ev": -0.129, "largest_force_left_ev_per_angstrom": 0.017}, "structure_from_the_learned_potential": {"cubic_cell_side_angstrom": 10.521, "positions_angstrom": {"Al": [[8.7, 4.978, 3.99], [6.728, 6.128, 1.923], [3.692, 2.212, 2.745], [1.49, 4.106, 8.26], [4.46, 7.256, 3.912], [0.465, 1.691, 7.76], [2.353, 2.539, 5.719], [2.646, 8.16, 1.308], [9.506, 3.211, 10.053], [8.921, 0.666, 1.37], [2.386, 6.505, 8.935], [4.366, 8.13, 6.825]], "La": [[5.436, 4.268, 5.058], [8.077, 3.61, 7.217], [0.483, 2.969, 2.45], [3.374, 5.025, 1.312], [2.093, 0.738, 10.404], [5.329, 0.428, 5.331], [8.835, 0.847, 4.97], [5.601, 9.632, 1.442], [7.882, 7.747, 5.335], [10.012, 6.652, 1.306], [1.248, 5.673, 4.792], [6.801, 2.92, 1.38], [4.472, 2.937, 8.472], [6.597, 6.471, 9.125], [8.643, 10.172, 8.678], [0.97, 9.304, 6.563]], "O": [[5.965, 7.442, 7.034], [2.48, 2.639, 3.97], [5.669, 5.327, 0.697], [8.775, 1.842, 2.661], [3.885, 7.441, 2.272], [10.377, 3.349, 8.506], [7.136, 9.832, 4.503], [10.121, 4.352, 0.68], [4.905, 3.518, 2.762], [2.086, 2.377, 8.551], [1.439, 5.26, 2.534], [4.684, 0.775, 2.932], [5.901, 4.461, 7.663], [6.004, 9.05, 9.536], [9.492, 9.622, 1.913], [0.201, 9.726, 4.329], [9.849, 7.971, 8.999], [7.623, 5.164, 5.352], [10.041, 3.926, 4.405], [9.856, 1.553, 0.127], [9.247, 1.509, 7.235], [1.178, 8.353, 2.237], [1.12, 0.537, 2.164], [6.894, 2.291, 5.37], [7.291, 0.533, 0.75], [8.615, 5.883, 8.029], [4.611, 0.865, 9.666], [2.997, 4.831, 9.105], [9.453, 6.549, 3.659], [3.704, 5.826, 4.584], [0.59, 0.075, 8.538], [4.173, 8.538, 5.096], [2.244, 7.002, 0.072], [10.445, 7.072, 6.455], [3.381, 9.569, 0.686], [0.781, 5.817, 8.523], [6.497, 0.564, 7.833], [7.693, 7.094, 0.821], [1.215, 1.281, 6.17], [6.155, 6.951, 3.415], [9.072, 9.415, 6.581], [4.305, 9.791, 7.503], [7.78, 3.389, 9.775], [2.911, 7.466, 7.587], [2.828, 2.62, 1.233], [7.682, 4.745, 2.558], [4.058, 2.4, 6.203], [1.792, 4.053, 6.487]], "Si": [[0.404, 9.716, 2.727], [5.351, 10.291, 8.685], [10.006, 6.713, 7.999]]}}, "structure_relaxed_by_dft": {"cubic_cell_side_angstrom": 10.521, "positions_angstrom": {"Al": [[8.69, 4.961, 4.02], [6.754, 6.087, 1.956], [3.651, 2.183, 2.748], [1.503, 4.111, 8.257], [4.469, 7.286, 3.864], [0.46, 1.711, 7.731], [2.342, 2.573, 5.713], [2.656, 8.181, 1.275], [9.485, 3.185, 10.053], [8.944, 0.63, 1.372], [2.407, 6.48, 8.982], [4.385, 8.137, 6.846]], "La": [[5.467, 4.318, 5.022], [8.074, 3.616, 7.234], [0.452, 2.96, 2.451], [3.414, 5.057, 1.541], [2.051, 0.785, 10.395], [5.329, 0.459, 5.323], [8.836, 0.856, 4.969], [5.537, 9.66, 1.326], [7.902, 7.737, 5.358], [10.052, 6.634, 1.287], [1.198, 5.698, 4.762], [6.797, 2.863, 1.425], [4.481, 2.946, 8.451], [6.574, 6.443, 9.145], [8.621, 10.231, 8.706], [0.922, 9.309, 6.602]], "O": [[5.994, 7.46, 7.02], [2.455, 2.676, 3.964], [5.668, 5.309, 0.738], [8.781, 1.802, 2.662], [4.011, 7.648, 2.211], [10.384, 3.351, 8.52], [7.127, 9.845, 4.546], [10.024, 4.328, 0.711], [4.896, 3.464, 2.806], [2.092, 2.376, 8.502], [1.325, 5.265, 2.517], [4.658, 0.747, 2.851], [5.915, 4.483, 7.667], [6.032, 9.068, 9.475], [9.569, 9.596, 1.87], [0.182, 9.682, 4.322], [9.91, 8.024, 8.994], [7.653, 5.196, 5.403], [10.021, 3.896, 4.428], [9.906, 1.54, 0.15], [9.226, 1.545, 7.242], [1.237, 8.331, 2.278], [1.19, 0.519, 2.204], [6.889, 2.307, 5.33], [7.333, 0.502, 0.722], [8.628, 5.885, 8.133], [4.645, 0.865, 9.687], [3.01, 4.813, 9.092], [9.43, 6.528, 3.651], [3.645, 5.79, 4.272], [0.581, 0.099, 8.516], [4.156, 8.483, 5.115], [2.265, 6.925, 0.138], [10.399, 7.045, 6.479], [3.302, 9.545, 0.492], [0.784, 5.824, 8.568], [6.475, 0.631, 7.807], [7.715, 7.04, 0.85], [1.197, 1.304, 6.144], [6.159, 6.861, 3.467], [9.083, 9.445, 6.604], [4.31, 9.816, 7.483], [7.759, 3.289, 9.764], [2.967, 7.451, 7.655], [2.808, 2.671, 1.24], [7.628, 4.674, 2.639], [4.065, 2.458, 6.173], [1.764, 4.096, 6.469]], "Si": [[0.453, 9.699, 2.733], [5.356, 10.32, 8.653], [10.01, 6.727, 8.044]]}}, "run_times": ["a learned potential's quench at 7 K/ps in LAMMPS, 4 melts to a run, 4 runs (399 to 402 atoms): 2,595 to 2,689 s each on 4 vCPUs (AMD EPYC).", "a learned potential's quench of 6 small cells in LAMMPS (82 atoms): 190 s on 4 vCPUs (AMD EPYC).", "r²SCAN relaxation, 6 runs (79 to 82 atoms): 31 to 164 s each on 16 vCPUs (AMD EPYC, Intel Xeon).", "r²SCAN single point, 6 runs (79 to 82 atoms): 7 to 15 s each on 16 vCPUs (AMD EPYC, Intel Xeon).", "HSE06 single point, 6 runs (79 to 82 atoms): 15 to 60 s each on 16 vCPUs (AMD EPYC, Intel Xeon)."]}